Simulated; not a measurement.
{"material": "amorphous Sb₂₃Si₉Ge₇Se₃₄.₂S₂₆.₈", "family": "chalcogenide glasses", "design": {"Ge": 7, "As": 0, "Sb": 23, "Si": 9, "Ga": 0, "chalcogens": {"Se": 56, "S": 44}}, "nominal_atomic_percent": {"Sb": 23, "Si": 9, "Ge": 7, "Se": 34.16, "S": 26.84}, "method": "One small cell of this glass, which a learned potential quenched from the melt. r²SCAN-D3 in the DFT code relaxed the atoms without spin, in a cell whose volume the potential had set, and HSE06 was run on the result. A gap lies between a cell's highest filled and lowest empty levels at Γ. The gap without tail states leaves about four orbitals per hundred atoms out of each band. The formation energy is from the elements' crystals, with no correction. The quench is many orders of magnitude faster than any real melt's, and the glass has no hydrogen or pores, so a deposited film may be denser or lighter. This composition may crystallise or unmix when it is really melted. In tests r²SCAN-D3 lowered the potential's resting cells by 20 to 75 meV/atom, so the potential's structures are approximate.", "check_against_measurements": "None of these values has been checked against measurements.", "atoms_in_the_cell": {"Ge": 6, "S": 21, "Sb": 18, "Se": 27, "Si": 7}, "shows_crystalline_order": false, "formation_energy_ev_per_atom": -0.286, "r2scan_gap_ev": 1.279, "r2scan_gap_without_tail_states_ev": 1.839, "hse06_gap_ev": 1.696, "hse06_gap_without_tail_states_ev": 2.296, "relaxation": {"converged": true, "steps": 31, "energy_change_ev": -3.736, "largest_force_left_ev_per_angstrom": 0.045}, "structure_from_the_learned_potential": {"cubic_cell_side_angstrom": 13.353, "positions_angstrom": {"Ge": [[9.865, 11.318, 12.839], [5.29, 7.296, 8.629], [0.621, 4.314, 2.008], [11.291, 8.874, 4.806], [11.708, 12.227, 6.444], [12.121, 12.369, 1.99]], "S": [[8.026, 5.32, 11.358], [5.305, 6.814, 13.061], [2.161, 8.36, 1.952], [10.178, 9.571, 11.5], [1.464, 6.218, 8.686], [1.651, 0.579, 7.751], [4.295, 8.744, 10.122], [4.396, 3.941, 6.558], [10.072, 7.294, 6.004], [5.346, 0.757, 6.515], [1.986, 7.016, 12.003], [10.367, 0.123, 2.982], [13.074, 8.575, 6.569], [2.502, 10.474, 7.571], [6.089, 11.429, 9.455], [3.659, 10.118, 13.046], [9.5, 3.484, 3.882], [6.975, 4.077, 1.528], [9.291, 2.264, 11.533], [6.468, 2.674, 9.487], [7.238, 5.582, 5.8]], "Sb": [[3.027, 0.982, 9.752], [6.599, 2.808, 6.981], [7.206, 13.217, 10.732], [11.54, 8.496, 13.29], [11.001, 0.957, 10.261], [1.514, 10.028, 5.361], [2.005, 1.585, 13.332], [7.895, 7.861, 5.102], [3.929, 3.323, 3.21], [11.58, 1.864, 4.171], [6.067, 4.476, 12.61], [6.944, 9.51, 10.68], [11.933, 4.661, 9.091], [10.58, 5.703, 3.168], [1.025, 6.179, 6.284], [0.299, 8.294, 9.263], [9.125, 2.913, 1.345], [7.279, 12.725, 5.909]], "Se": [[12.44, 11.505, 8.653], [11.39, 7.128, 9.711], [0.175, 12.239, 4.899], [10.888, 1.094, 6.588], [10.492, 10.337, 1.626], [7.535, 8.008, 8.631], [12.293, 4.697, 6.498], [10.612, 4.926, 0.693], [1.285, 2.453, 10.999], [13.111, 2.151, 1.093], [7.611, 11.984, 13.042], [1.536, 3.419, 4.15], [3.388, 11.715, 3.014], [9.482, 4.061, 8.278], [0.193, 10.027, 12.611], [5.666, 10.687, 5.915], [5.818, 9.184, 2.468], [4.438, 5.849, 3.447], [11.426, 13.087, 12.643], [9.297, 12.623, 9.336], [7.008, 12.738, 3.312], [8.466, 7.132, 2.683], [4.558, 5.357, 9.835], [4.268, 7.6, 6.509], [9.982, 10.752, 5.878], [2.955, 3.927, 0.778], [2.112, 12.076, 10.644]], "Si": [[3.734, 9.819, 1.799], [5.128, 5.668, 5.588], [5.496, 11.097, 3.688], [4.056, 6.972, 11.367], [8.318, 3.581, 10.146], [1.991, 8.792, 13.214], [1.316, 11.973, 8.517]]}}, "structure_relaxed_by_dft": {"cubic_cell_side_angstrom": 13.353, "positions_angstrom": {"Ge": [[9.583, 11.419, 12.657], [5.679, 6.704, 8.676], [0.47, 3.594, 2.748], [11.686, 9.217, 4.807], [11.793, 12.234, 6.619], [12.193, 12.081, 2.019]], "S": [[7.774, 5.469, 11.252], [5.168, 6.446, 13.273], [1.837, 8.493, 1.948], [9.585, 9.985, 11.002], [1.556, 5.729, 8.572], [1.367, 1.001, 7.823], [4.348, 8.067, 10.179], [4.831, 4.109, 6.213], [10.308, 7.378, 5.238], [5.645, 0.878, 6.468], [1.8, 6.844, 12.126], [10.534, 13.207, 3.064], [0.011, 8.588, 6.644], [2.609, 10.945, 7.868], [5.933, 11.237, 9.699], [3.312, 10.03, 12.87], [9.629, 3.237, 3.835], [7.138, 3.938, 1.63], [9.262, 2.545, 11.432], [6.637, 2.95, 9.127], [7.332, 6.154, 5.413]], "Sb": [[2.431, 1.713, 9.936], [7.003, 2.903, 6.711], [6.795, 13.255, 10.682], [10.805, 8.024, 0.277], [10.798, 0.972, 10.244], [1.769, 10.106, 5.737], [2.15, 1.861, 0.015], [8.242, 8.147, 4.253], [4.039, 3.459, 3.561], [11.557, 1.797, 4.204], [6.063, 4.227, 12.584], [7.102, 9.331, 10.822], [12.204, 4.621, 8.835], [11.152, 6.1, 2.468], [1.202, 6.173, 6.171], [0.775, 7.852, 9.813], [9.224, 2.77, 1.395], [7.398, 12.661, 5.709]], "Se": [[12.486, 11.691, 8.854], [11.751, 6.948, 9.91], [0.269, 12.181, 5.085], [10.875, 1.09, 6.631], [10.155, 10.335, 1.445], [7.654, 8.239, 8.61], [12.277, 4.922, 6.258], [10.921, 4.558, 0.399], [0.5, 2.638, 11.5], [0.66, 1.176, 1.99], [7.485, 12.389, 13.068], [1.81, 3.327, 4.863], [3.332, 11.796, 2.826], [9.593, 4.522, 8.222], [13.049, 9.537, 12.366], [5.736, 10.666, 5.717], [5.586, 9.237, 2.238], [4.24, 6.026, 3.369], [11.348, 12.991, 12.482], [8.907, 12.93, 9.211], [7.013, 12.737, 3.098], [8.712, 6.901, 1.924], [3.95, 4.509, 10.623], [4.206, 7.665, 6.677], [10.219, 10.553, 6.255], [2.555, 4.127, 1.214], [2.209, 12.596, 10.76]], "Si": [[3.478, 9.853, 1.633], [5.205, 6.115, 5.409], [5.458, 11.157, 3.515], [3.939, 6.505, 11.539], [8.385, 3.865, 9.991], [1.607, 8.766, 13.179], [1.297, 12.41, 8.691]]}}, "run_times": ["a learned potential's quench at 0.5 K/ps in LAMMPS, 4 melts to a run, 4 runs (399 to 401 atoms): 4,468 to 4,706 s each on 4 vCPUs (Intel Xeon).", "a learned potential's quench of 6 small cells in LAMMPS (79 atoms): 231 s on 4 vCPUs (AMD EPYC).", "r²SCAN-D3 relaxation, 6 runs (77 to 79 atoms): 190 to 430 s each on 16 vCPUs (AMD EPYC, Intel Xeon).", "r²SCAN-D3 single point, 6 runs (77 to 79 atoms): 10 to 22 s each on 16 vCPUs (AMD EPYC, Intel Xeon).", "HSE06 single point, 6 runs (77 to 79 atoms): 26 to 43 s each on 16 vCPUs (AMD EPYC, Intel Xeon)."]}